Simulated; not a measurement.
{"property": "nucleation of a metal on a surface: a small cluster, flat against heaped", "metal": "Pt", "atoms": 4, "substrate": "W(110), with half a layer of O in threefold hollows (2×1)", "series": ["Pt clusters on W(110), with half a layer of O in threefold hollows (2×1), by the number of atoms", "Clusters of 4 atoms on W(110), with half a layer of O in threefold hollows (2×1), by the metal", "Clusters of 4 Pt atoms, by the substrate"], "slab": "The slab was cut from the bulk crystal, with 4 atomic layers. The lowest 2 are held at the bulk's places. Its cell has 72 atoms.", "method": "Plane-wave PAW DFT, with a dipole correction, a 3×3 k-mesh and 0.15 eV of Gaussian smearing, from which the energies are extrapolated to none. r²SCAN+rVV10 (cutoff 570 eV) chose the structures. RPBE (510 eV) and PBEsol (510 eV) relaxed those again wherever they give a value, with no wider search. All are on r²SCAN+rVV10's lattice. In the DFT code each final energy had a search for lower electronic states with collinear spins, which doesn't try every magnetic order. There is no spin–orbit, zero-point or thermal term, and no vibrations were calculated. The free atom is in each method's lowest state, which needn't be the real atom's.", "search": "The learned potentials PET-MAD-S v1.6.0 and PET-OMat-S v1.0.0 (with D3) and a third one relaxed 490 random, grown and altered starts, and any that split or came within 4.3 Å of its periodic image was dropped. r²SCAN+rVV10 at 450 eV on a 2×2 k-mesh shifted off Γ began to relax 18 of their low structures, and went on with 8, of which 4 had the full settings. A potential also chose some of the relaxations' steps, but every structure here ends on DFT's own forces (at most 0.06 eV/Å, or 0.08 in the other relaxed methods).", "definitions": "A cluster is heaped if an atom sits on top of others, or stands over 1.2 Å above one and clearly further from the slab, so an upright one counts. Any other is called flat, and can be tilted, puckered or even three-dimensional. Either may be a saddle. One under which a bond of the slab has parted counts apart, as reacted. Reactions, alloying and defects weren't searched for. But for their difference, the energies are of the lower of flat and heaped, and a positive binding is a gain.", "known_errors": "This method missed our own marks against measurements. In r²SCAN+rVV10, dimers' binding on metals had a median error of 47% (0.09 eV; always guessing the measured median gives 34%), too strong in 6 of 14, with the right sign in 10 of 11 changes over 0.1 eV. Lone atoms' binding, nearly all on metals, had a median error of 26% (0.53 eV; always guessing the measured median gives 15%), too strong in 21 of 26, with the right sign in 48 of 62 changes over 0.1 eV. Whether the flat cluster of six is the lower gave the observed wetting in 50 of 59 pairs, and wrongly said 'wets' in 9 and 'does not wet' in 0, while guessing that metals alone are wetted gets 50. No nitride, silica or passivated face was among these. A search of twice the effort from another seed, on 25 random pairs of this sort, ended over 0.1 eV lower for 8 of 129 structures and as much higher for 1 (by at most 1.2 eV, or 11% of that one's binding against free atoms). It found 6 forms that the first hadn't, and missed 3. With a denser mesh (and a metal one layer thicker) or a wider sheet, the binding per atom of 12 clusters of four against free atoms moved by at most 0.09 eV (2%). Heaped less flat moved by at most 0.11 eV (10% of its mean size), but for one case whose new search missed the lowest heap, by 2.0 eV.", "doubts": ["Some of these results are doubtful; see the notes after them."], "energies_eV": {"heaped less flat, for the whole cluster (positive if flat is lower)": {"r²SCAN+rVV10": -0.34, "PBEsol": -0.42}, "binding per atom, against lone adatoms": {"r²SCAN+rVV10": -0.32, "RPBE": -0.27, "PBEsol": -0.27}, "binding of the last atom, against a lone adatom": {"r²SCAN+rVV10": -1.82, "RPBE": -1.43, "PBEsol": -1.67}, "energy per atom over the bulk metal": {"r²SCAN+rVV10": 0.63, "RPBE": 0.39, "PBEsol": 0.66}, "binding per atom, against free atoms": {"r²SCAN+rVV10": 5.48, "RPBE": 4.44, "PBEsol": 5.75}, "binding against two clusters, of 2 and 2 atoms": {"r²SCAN+rVV10": -1.52, "RPBE": -1.19, "PBEsol": -1.4}}, "agreement_on_the_sign": {"heaped less flat, for the whole cluster (positive if flat is lower)": "all 2 methods agree", "binding per atom, against lone adatoms": "all 3 methods agree"}, "changes_of_form": ["In RPBE the flat cluster came too near its periodic image."], "reacted_over_the_lowest_intact_in_r²SCAN+rVV10_eV": -2.06, "structures_in_r²SCAN+rVV10": {"surface_cell_ang": [[10.95, 0.0], [-3.65, 10.32]], "flat": {"shape": "planar", "raised_atoms": 0, "distances_between_neighbours_ang": [2.43, 2.52, 2.56], "each_atom's_nearest_in_the_slab_ang": ["O 2.32, W 2.57", "W 2.48, W 2.61, W 2.69, O 2.82", "W 2.60, O 2.70, W 2.84, O 2.90", "W 2.48, W 2.64, W 2.74, O 2.81"], "heights_over_the_clean_slab's_highest_atom_but_H_ang": [1.42, 0.76, 1.32, 0.92], "largest_move_of_a_slab_atom_but_H_ang": 0.26, "bader_charge_e": -1.3, "atoms'_Hirshfeld_moments_muB": [0.0, 0.0, 0.0, 0.0], "moment_of_the_cell_muB": 0.0, "work_function_eV": 4.78, "binding_within_the_cluster_lifted_off_and_frozen_eV": 9.05, "binding_of_that_frozen_cluster_to_the_slab_eV": 12.54, "distance_to_its_periodic_image_ang": 4.8, "atoms_from_its_middle_ang": ["Pt 0.65 1.15 0.32", "Pt -1.20 2.81 -0.34", "Pt -0.49 -1.00 0.21", "Pt 1.04 -2.97 -0.19"], "nearest_slab_atoms_ang": ["O 1.94 2.54 -1.02", "W 2.19 -3.62 -2.28", "W -0.57 4.24 -2.27", "W 0.30 1.55 -2.20", "W -1.47 -1.10 -2.20", "W -2.40 1.45 -2.22", "W -0.52 -3.71 -2.19", "O -2.00 -2.82 -1.07", "W 1.17 -1.00 -2.09", "O 3.68 -2.71 -1.10", "O 2.78 -0.12 -1.02", "O -3.88 2.33 -1.10", "O -2.95 -0.19 -1.09", "W -3.23 4.03 -2.20", "O 0.93 5.07 -1.09", "O -1.03 -5.41 -1.07"]}, "heaped": {"shape": "planar", "raised_atoms": 1, "distances_between_neighbours_ang": [2.47, 2.5, 2.73, 2.73], "each_atom's_nearest_in_the_slab_ang": ["W 2.54, W 2.63, W 2.63", "W 2.61, W 2.67, W 2.67, O 2.97", "W 2.55, W 2.59, W 2.61, O 2.89", "O 3.77"], "heights_over_the_clean_slab's_highest_atom_but_H_ang": [0.87, 0.94, 0.8, 2.95], "largest_move_of_a_slab_atom_but_H_ang": 0.18, "bader_charge_e": -1.62, "atoms'_Hirshfeld_moments_muB": [0.0, 0.0, 0.0, 0.0], "moment_of_the_cell_muB": 0.0, "work_function_eV": 5.12, "binding_within_the_cluster_lifted_off_and_frozen_eV": 9.41, "binding_of_that_frozen_cluster_to_the_slab_eV": 12.52, "distance_to_its_periodic_image_ang": 5.5, "atoms_from_its_middle_ang": ["Pt 0.73 -2.26 -0.52", "Pt -0.21 0.29 -0.45", "Pt -1.14 2.86 -0.59", "Pt 0.62 -0.89 1.56"], "nearest_slab_atoms_ang": ["W 1.20 -0.72 -2.48", "W -0.62 4.46 -2.51", "W -2.42 1.66 -2.50", "W 0.31 1.83 -2.50", "W -0.55 -3.49 -2.47", "W 2.11 -3.35 -2.49", "W -1.50 -0.88 -2.47", "O -3.90 2.58 -1.38", "O -2.08 -2.58 -1.39", "O -3.01 -0.01 -1.37", "O 3.62 -2.48 -1.38", "O 1.82 2.73 -1.39", "O 2.76 0.14 -1.37", "W -3.26 4.27 -2.48", "O 0.87 5.29 -1.37"]}, "reacted": {"shape": "planar", "distances_between_neighbours_ang": [2.69, 2.71, 2.74, 2.76], "each_atom's_nearest_in_the_slab_ang": ["W 2.52, W 2.56, W 2.79, W 2.82", "W 2.49, W 2.56, W 2.73, W 2.87", "W 2.57, W 2.64, W 2.79, W 2.94", "W 2.54, O 2.56, W 2.78"], "heights_over_the_clean_slab's_highest_atom_but_H_ang": [0.69, 0.68, 0.83, 1.06], "slab_bonds_parted": {"O–W": 5}, "largest_move_of_a_slab_atom_but_H_ang": 2.65, "bader_charge_e": -2.15, "atoms'_Hirshfeld_moments_muB": [0.0, 0.0, 0.0, 0.0], "moment_of_the_cell_muB": 0.0, "work_function_eV": 4.84, "distance_to_its_periodic_image_ang": 5.5, "atoms_from_its_middle_ang": ["Pt -0.32 3.11 -0.13", "Pt 1.30 -2.09 -0.13", "Pt 0.40 0.49 0.01", "Pt -1.37 -1.51 0.25"], "nearest_slab_atoms_ang": ["W 0.51 -3.58 -1.98", "W 0.52 4.59 -1.98", "W -0.33 -0.94 -2.00", "W 2.33 -0.58 -1.92", "O -3.50 -2.56 -0.72", "W -1.25 1.57 -1.95", "W 1.43 1.92 -1.95", "W -3.11 -0.83 -1.81", "W -2.12 4.31 -1.94", "W 3.21 -3.27 -1.91", "O -2.77 0.87 -0.75", "W -2.22 -3.44 -2.05", "O -0.94 -4.42 -0.79", "O 2.01 5.30 -0.76", "O 2.90 2.73 -0.78", "O -3.57 3.43 -0.81"]}}, "lone_adatom": {"binding_against_the_free_atom_eV": {"r²SCAN+rVV10": 5.81, "RPBE": 4.71, "PBEsol": 6.02}, "in_r²SCAN+rVV10": {"each_atom's_nearest_in_the_slab_ang": ["W 2.53, W 2.61, W 2.62, O 2.91"], "heights_over_the_clean_slab's_highest_atom_but_H_ang": [0.8], "largest_move_of_a_slab_atom_but_H_ang": 0.12, "bader_charge_e": -0.57, "atoms'_Hirshfeld_moments_muB": [0.0], "moment_of_the_cell_muB": 0.0, "work_function_eV": 4.88}}, "free_atom's_unpaired_electrons": {"r²SCAN+rVV10": 2.0, "RPBE": 2.0, "PBEsol": 2.0}, "bulk_metal_cohesive_energy_eV": {"r²SCAN+rVV10": 6.11, "RPBE": 4.83, "PBEsol": 6.41}, "clean_slab_in_r²SCAN+rVV10": {"work_function_eV": 5.13}, "other_runs": "Those of the lone adatom, the clean slab and the other references are in this pair's record of two atoms, and each smaller cluster's in its own.", "notes_on_the_results": {"doubts": ["With 4 Pt a learned potential gave a lower structure that came too near its periodic image, such as an endless chain, so a larger cell may hold a lower and longer shape.", "With 2, 3 and 4 Pt a reacted structure lies lower in r²SCAN+rVV10, so the intact ones that the energies use are only metastable.", "The program questioned the state or energy of the free atom in PBEsol (fractionally_occupied_shell)."]}, "run_times": ["relaxations with a learned potential, and not DFT, 5 runs (76 atoms): 1 to 13 s each on one shared H100.", "search for a cluster's structures on the learned potential PET-MAD-S v1.6.0 (76 atoms): 406 s on 8 vCPUs (Intel Xeon).", "search for a cluster's structures on the learned potential PET-OMat-S v1.0.0 (76 atoms): 785 s on 8 vCPUs (AMD EPYC).", "r²SCAN+rVV10 points of a first look at a cluster, in the DFT code, 9 runs (76 atoms): 10 to 13 s each on one H100.", "r²SCAN+rVV10 points of a first look at a cluster (first steps chosen on PET-OMat-S v1.0.0, corrected to them), in the DFT code, 3 runs (76 atoms): 17 s each on one H100.", "r²SCAN+rVV10 points of a first look at a cluster (first steps chosen on PET-MAD-S v1.6.0, corrected to them), in the DFT code, 6 runs (76 atoms): 18 to 19 s each on one H100.", "r²SCAN+rVV10 points that relax a cluster (first steps chosen on PET-OMat-S v1.0.0, corrected to them), in the DFT code, 2 runs (76 atoms): 22 to 25 s each on one H100.", "r²SCAN+rVV10 points that relax a cluster, in the DFT code (76 atoms): 30 s on one H100.", "r²SCAN+rVV10 points that relax a cluster, with the search for lower states (first steps chosen on PET-OMat-S v1.0.0, corrected to them), in the DFT code, 2 runs (76 atoms): 60 to 63 s each on one H100.", "r²SCAN+rVV10 points that relax a cluster, with the search for lower states, in the DFT code, 2 runs (76 atoms): 57 to 65 s each on one H100.", "RPBE points that relax a cluster, with the search for lower states (first steps chosen on PET-OMat-S v1.0.0, corrected to them), in the DFT code (76 atoms): 66 s on one H100.", "PBEsol points that relax a cluster, with the search for lower states (first steps chosen on PET-OMat-S v1.0.0, corrected to them), in the DFT code (76 atoms): 48 s on one H100.", "r²SCAN+rVV10 single points of a cluster lifted off its slab, with the search for lower states, in the DFT code, 2 runs (4 atoms): 19 to 27 s each on one H100.", "RPBE points that relax a cluster, with the search for lower states, in the DFT code (76 atoms): 32 s on one H100.", "PBEsol points that relax a cluster, with the search for lower states, in the DFT code (76 atoms): 27 s on one H100."]}